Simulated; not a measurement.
{"material": "amorphous Si₄₄Al₃₃La₂₃ oxide", "family": "silicate, aluminate and oxynitride glasses", "design": {"Al": 33, "Mg": 0, "Sr": 0, "La": 23, "Y": 0, "Sc": 0, "Ta": 0, "Ti": 0, "nitrogen": 0}, "nominal_atomic_percent": {"Si": 16.18, "Al": 12.13, "La": 8.46, "O": 63.23}, "method": "One small cell of this glass, which a learned potential quenched from the melt. r²SCAN in the DFT code relaxed the atoms without spin, in a cell whose volume the potential had set, and HSE06 was run on the result. A gap lies between a cell's highest filled and lowest empty levels at Γ, so tail and defect states count. The formation energy is from the elements' crystals and O₂ and N₂ molecules, with no correction. The quench is many orders of magnitude faster than any real melt's, and the glass has no hydrogen or pores, so a deposited film may be denser or lighter. This composition may crystallise or unmix when it is really melted.", "check_against_measurements": "None of these values has been checked against measurements.", "atoms_in_the_cell": {"Al": 10, "La": 6, "O": 50, "Si": 13}, "shows_crystalline_order": false, "formation_energy_ev_per_atom": -3.166, "r2scan_gap_ev": 3.677, "hse06_gap_ev": 5.628, "relaxation": {"converged": true, "steps": 7, "energy_change_ev": -0.147, "largest_force_left_ev_per_angstrom": 0.039}, "structure_from_the_learned_potential": {"cubic_cell_side_angstrom": 10.355, "positions_angstrom": {"Al": [[8.042, 1.856, 1.505], [2.889, 0.558, 0.163], [3.274, 9.296, 7.871], [5.062, 2.58, 0.399], [9.183, 9.685, 5.368], [3.846, 6.963, 9.409], [5.903, 9.002, 8.01], [9.545, 1.696, 7.695], [6.709, 6.396, 4.272], [1.109, 2.583, 5.586]], "La": [[9.927, 7.361, 3.362], [1.082, 3.108, 0.219], [3.362, 7.84, 2.652], [4.275, 1.873, 6.804], [7.818, 3.572, 5.502], [6.612, 6.282, 0.996]], "O": [[7.345, 2.111, 3.124], [2.141, 3.949, 5.147], [3.3, 2.245, 0.552], [9.283, 4.849, 3.722], [8.564, 6.753, 0.1], [10.33, 9.041, 9.859], [4.106, 5.336, 8.846], [6.782, 4.853, 8.993], [0.655, 6.361, 9.728], [5.673, 7.818, 4.111], [9.313, 7.933, 5.766], [7.462, 2.899, 0.191], [8.114, 2.812, 7.876], [7.261, 8.233, 7.334], [5.078, 2.9, 9.009], [1.651, 6.384, 3.938], [9.598, 2.872, 1.774], [9.028, 0.546, 6.548], [7.5, 6.064, 5.79], [9.11, 6.321, 7.827], [5.612, 0.053, 3.687], [0.445, 2.765, 7.158], [3.644, 5.023, 3.185], [2.175, 1.186, 5.482], [7.722, 6.864, 2.935], [4.719, 2.545, 3.493], [2.902, 9.473, 3.98], [1.257, 4.055, 2.67], [5.439, 4.084, 6.779], [1.217, 0.64, 0.78], [2.181, 9.127, 6.537], [1.218, 7.825, 1.504], [10.14, 2.543, 4.409], [9.978, 1.36, 9.359], [6.208, 9.454, 9.658], [2.946, 0.421, 8.791], [6.359, 8.91, 1.82], [8.857, 0.338, 1.108], [4.01, 9.797, 0.94], [4.5, 7.948, 8.147], [6.13, 4.8, 3.839], [9.376, 4.396, 9.537], [5.329, 4.032, 1.415], [8.006, 9.388, 4.045], [4.454, 6.985, 0.681], [6.249, 1.878, 5.452], [5.969, 1.14, 1.001], [4.884, 10.139, 7.146], [0.393, 9.683, 4.561], [2.421, 8.078, 9.385]], "Si": [[1.911, 9.923, 5.15], [5.294, 4.397, 8.332], [7.919, 3.66, 9.233], [8.273, 7.172, 6.734], [10.119, 0.177, 0.139], [5.64, 9.92, 0.716], [4.953, 4.073, 2.99], [6.53, 9.083, 3.468], [2.148, 4.87, 3.846], [1.051, 7.877, 10.253], [9.465, 6.05, 9.361], [10.068, 3.577, 3.162], [6.016, 1.584, 3.889]]}}, "structure_relaxed_by_dft": {"cubic_cell_side_angstrom": 10.355, "positions_angstrom": {"Al": [[8.028, 1.8, 1.508], [2.893, 0.527, 0.158], [3.29, 9.28, 7.847], [5.054, 2.568, 0.398], [9.156, 9.711, 5.407], [3.881, 6.962, 9.409], [5.932, 9.01, 8.023], [9.583, 1.7, 7.712], [6.739, 6.444, 4.219], [1.118, 2.578, 5.599]], "La": [[9.982, 7.417, 3.405], [1.079, 3.063, 0.258], [3.389, 7.837, 2.656], [4.258, 1.849, 6.83], [7.76, 3.628, 5.558], [6.672, 6.317, 0.983]], "O": [[7.342, 2.094, 3.126], [2.154, 3.932, 5.132], [3.289, 2.228, 0.542], [9.211, 4.826, 3.738], [8.5, 6.874, 10.252], [0.011, 9.043, 9.84], [4.119, 5.324, 8.857], [6.783, 4.834, 9.036], [0.624, 6.364, 9.68], [5.671, 7.839, 4.097], [9.306, 7.951, 5.775], [7.495, 2.835, 0.175], [8.17, 2.852, 7.871], [7.297, 8.19, 7.407], [5.072, 2.878, 9.011], [1.669, 6.378, 3.938], [9.575, 2.825, 1.81], [9.01, 0.55, 6.601], [7.463, 6.094, 5.759], [9.121, 6.195, 7.72], [5.542, 0.074, 3.712], [0.53, 2.724, 7.211], [3.604, 4.988, 3.105], [2.181, 1.18, 5.488], [7.801, 6.916, 2.923], [4.729, 2.578, 3.48], [2.819, 9.449, 3.945], [1.192, 4.065, 2.675], [5.489, 4.078, 6.801], [1.216, 0.638, 0.78], [2.18, 9.135, 6.529], [1.231, 7.786, 1.478], [10.118, 2.56, 4.465], [9.965, 1.361, 9.393], [6.206, 9.481, 9.673], [2.98, 0.395, 8.791], [6.37, 8.949, 1.851], [8.866, 0.285, 1.129], [4.014, 9.781, 0.947], [4.522, 7.956, 8.144], [6.1, 4.881, 3.747], [9.348, 4.422, 9.609], [5.341, 4.032, 1.372], [7.952, 9.453, 4.104], [4.524, 6.982, 0.668], [6.247, 1.9, 5.445], [5.962, 1.143, 1.026], [4.924, 10.14, 7.127], [0.356, 9.714, 4.586], [2.444, 8.055, 9.404]], "Si": [[1.886, 9.931, 5.153], [5.308, 4.375, 8.355], [7.927, 3.646, 9.25], [8.272, 7.156, 6.717], [10.12, 0.157, 0.141], [5.637, 9.923, 0.732], [4.944, 4.086, 2.937], [6.501, 9.134, 3.497], [2.139, 4.852, 3.83], [1.064, 7.856, 10.233], [9.441, 6.048, 9.292], [10.02, 3.561, 3.195], [5.997, 1.599, 3.885]]}}, "run_times": ["a learned potential's quench at 7 K/ps in LAMMPS, 4 melts to a run, 4 runs (397 to 400 atoms): 3,395 to 3,761 s each on 4 vCPUs (AMD EPYC).", "a learned potential's quench of 6 small cells in LAMMPS (79 atoms): 208 s on 4 vCPUs (AMD EPYC).", "r²SCAN relaxation, 6 runs (76 to 79 atoms): 26 to 82 s each on 16 vCPUs (AMD EPYC, Intel Xeon).", "r²SCAN single point, 6 runs (76 to 79 atoms): 7 to 16 s each on 16 vCPUs (AMD EPYC, Intel Xeon).", "HSE06 single point, 6 runs (76 to 79 atoms): 17 to 31 s each on 16 vCPUs (AMD EPYC, Intel Xeon)."]}